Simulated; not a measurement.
{"formula": "CaCu8Sb4", "space_group": "I4/m", "property": "plasma frequency and Fermi velocity", "method": {"name": "r²SCAN", "program": "The DFT code and BoltzTraP2 26.3.1", "known_error": "In our tests on 28 metals, its plasma frequencies missed the measured ones by 13% in the median and were mostly too high, most of all in the magnets Fe and FeSn, at 1.7 and 2.6 times the measured."}, "notes": ["BoltzTraP2 interpolated the bands from 2639 irreducible k-points. The sums over the Fermi surface are at 300 K, without spin–orbit coupling. The plasma frequency is Drude's, unscreened. All electrons are taken to have one mean free path λ, which isn't calculated. Correlations that make electrons heavier are left out."], "structure": {"cell": {"a": 10.884, "c": 3.947}, "sites": [["Ca", "2a", 0, 0, 0], ["Cu", "8h", 0.021, 0.3849, 0], ["Cu", "8h", 0.2025, 0.6811, 0], ["Sb", "8h", 0.2599, 0.4383, 0]], "relaxed_in": "r²SCAN", "starting_structure": "a guess, made by putting other elements into a known structure and scaling its cell"}, "values": {"plasma_frequency_eV": 3.71, "rms_fermi_velocity_1e5_m_per_s": 5.74, "resistivity_times_mean_free_path_1e-16_ohm_m2": 21.8, "lowest_plasma_frequency_eV": 2.86, "highest_plasma_frequency_eV": 4.99, "resistivity_times_mean_free_path_along_best_axis_1e-16_ohm_m2": 13.1, "resistivity_times_mean_free_path_along_worst_axis_1e-16_ohm_m2": 32.6}, "ground_state": {"method": "r²SCAN", "program": "dft", "energy_above_hull_meV_per_atom": 76, "magnetic_order": "none"}, "notes_on_the_results": {"notes": ["The plasma frequency is 2.86 eV in the ab plane and 4.99 along c, with a root mean square of 3.71. On their own k-mesh, these sums have 0.29 states per eV and atom at the Fermi level.", "The resistivity times λ is 32.6 × 10⁻¹⁶ Ω m² in the ab plane and 13.1 along c, with a harmonic mean of 21.8."]}, "run_times": {"this_property": ["r²SCAN single point with band energies, 13 runs (13 atoms, 180 k-points): from 7 s (bands at 53 k-points) to 45 s (bands at 660 k-points) on 16 vCPUs, summing to 5.6 min.", "BoltzTraP2, band interpolation and Boltzmann transport, 5 runs (13 atoms, 6 bands): from 3 s (53 irreducible k-points) to 54 s (2,639 irreducible k-points) on 4 vCPUs (AMD EPYC), summing to 75 s.", "Together these used 94 vCPU-minutes."]}}